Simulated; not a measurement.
{"formula": "YAuP2", "space_group": "P4/nmm", "property": "plasma frequency and Fermi velocity", "method": {"name": "r²SCAN", "program": "The DFT code and BoltzTraP2 26.3.1", "known_error": "In our tests on 28 metals, its plasma frequencies missed the measured ones by 13% in the median and were mostly too high, most of all in the magnets Fe and FeSn, at 1.7 and 2.6 times the measured."}, "notes": ["BoltzTraP2 interpolated the bands from 2142 irreducible k-points. The sums over the Fermi surface are at 300 K, without spin–orbit coupling. The plasma frequency is Drude's, unscreened. All electrons are taken to have one mean free path λ, which isn't calculated. Correlations that make electrons heavier are left out."], "values": {"plasma_frequency_eV": 4.92, "rms_fermi_velocity_1e5_m_per_s": 9.63, "resistivity_times_mean_free_path_1e-16_ohm_m2": 21.4, "lowest_plasma_frequency_eV": 1.27, "highest_plasma_frequency_eV": 5.96, "resistivity_times_mean_free_path_along_best_axis_1e-16_ohm_m2": 14.7, "resistivity_times_mean_free_path_along_worst_axis_1e-16_ohm_m2": 238}, "structure": {"origin_choice": 2, "cell": {"a": 3.859, "c": 10.119}, "sites": [["Y", "2c", 0.25, 0.25, 0.2772], ["Au", "2a", 0.75, 0.25, 0], ["P", "2b", 0.75, 0.25, 0.5], ["P", "2c", 0.25, 0.25, 0.8134]], "relaxed_in": "r²SCAN", "starting_structure": "a guess, made by putting other elements into another crystal's structure, and relaxing or resizing it with learned potentials"}, "ground_state": {"method": "r²SCAN", "program": "dft", "energy_above_hull_meV_per_atom": 242, "magnetic_order": "none"}, "notes_on_the_results": {"notes": ["The plasma frequency is 5.96 eV in the ab plane and 1.27 along c, with a root mean square of 4.92. On their own k-mesh, these sums have 0.19 states per eV and atom at the Fermi level.", "The resistivity times λ is 14.7 × 10⁻¹⁶ Ω m² in the ab plane and 238 along c, with a harmonic mean of 21.4."]}, "run_times": {"this_property": ["r²SCAN single point with band energies, 2 runs (8 atoms, 294 k-points): 16 s (bands at 60 k-points) and 19 s (bands at 140 k-points) on 4 vCPUs (Intel Xeon).", "r²SCAN single point with band energies, 7 runs (8 atoms, 294 k-points): from 5 s to 15 s (both of those: bands at 320 k-points) on 16 vCPUs, summing to 66 s.", "BoltzTraP2, band interpolation and Boltzmann transport, 5 runs (8 atoms, 4 bands): from 8 s (60 irreducible k-points) to 38 s (2,142 irreducible k-points) on 4 vCPUs (AMD EPYC), summing to 72 s.", "Together these used 25 vCPU-minutes."]}}